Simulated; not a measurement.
{"formula": "RhPt2Al4", "space_group": "R-3m", "property": "orbital make-up of the electronic states", "method": {"name": "r²SCAN, with Löwdin's projections of the states", "program": "our DFT code", "known_error": "In our tests on 61 crystals, our DFT code and VASP agreed within 0.05 eV on a centre and 1 point on a share nine times in ten, but another choice of orbitals often changes a share by 10 to 60% of itself, and typically moves a centre by 0.1 eV, or by 0.3 for an early metal's d and 0.7 for a metal's p."}, "notes": ["Our DFT code projects the states on free atoms' orbitals, made orthogonal by Löwdin's method, and our own script averages over energy, so counts and shares are approximate.", "A shell's centre is the mean energy of the middle 80% of its filled states, over all its element's atoms, and its marks are the means around their 10% and 90% points. Its count includes its share of the bonds, so a formally empty shell has one too.", "Energies are from the Fermi level, and states are counted down to −12 eV, or −17 for Al 3p. A shell may have gaps between its marks, so its centre is a mean and needn't be a level. Weight in a distant band can pull a mark far out, and the centre too.", "Densities of states are of both spins, and are converged to about 5%, except beside narrow peaks and in dips. Those at the Fermi level are averaged over about 0.1 eV, so beside a steep edge they take in its tail.", "The rest of the states lies in shells that aren't named, such as most elements' outer s, or in no orbital, as between the atoms. Most metals' empty p shells aren't projected on, so their neighbours' counts and shares take in part of that weight.", "These states are calculated without spin–orbit coupling, which would split Pt 5d."], "values": {"filled_shells": {"Rh 4d": {"electrons_per_atom": 8.5, "centre_eV": -3.35, "lower_mark_eV": -6.2, "upper_mark_eV": -1.7}, "Pt 5d": {"electrons_per_atom": 9.0, "centre_eV": -4.76, "lower_mark_eV": -6.6, "upper_mark_eV": -2.6}, "Al 3p": {"electrons_per_atom": 2.1, "centre_eV": -4.58, "lower_mark_eV": -8.5, "upper_mark_eV": -1.2}}, "states_at_the_fermi_level_per_eV_per_atom": 0.12, "mean_states_per_eV_per_atom_in_ranges_from_the_fermi_level": {"−1.5 to 0 eV": 0.26, "−0.3 to 0 eV": 0.14, "0 to 0.3 eV": 0.14, "0 to 1.5 eV": 0.3}, "shares_at_the_fermi_level_percent": {"Al 3p": 49, "Rh 4d": 16, "Pt 5d": 14, "the rest": 21}, "states_at_the_fermi_level_per_eV_per_atom_of_its_element": {"Rh 4d": 0.14, "Pt 5d": 0.061, "Al 3p": 0.11}}, "structure": {"cell": {"a": 4.22, "c": 20.546}, "sites": [["Rh", "3a", 0, 0, 0], ["Pt", "6c", 0, 0, 0.2509], ["Al", "6c", 0, 0, 0.1285], ["Al", "6c", 0, 0, 0.3791]], "relaxed_in": "r²SCAN", "starting_structure": "a guess, made by putting other elements into another crystal's structure, and relaxing or resizing it with learned potentials"}, "ground_state": {"method": "r²SCAN", "program": "our DFT code", "energy_above_hull_meV_per_atom": 0, "magnetic_order": "none"}, "notes_on_the_results": {"notes": ["Within 1.5 eV of the Fermi level the density of states, per eV and atom and averaged over about 0.1 eV, is highest (0.51) at −1.40 eV. Within 1.5 eV of the Fermi level it is lowest (0.12) at +0.10 eV."]}, "run_times": {"this_property": ["Our DFT code, r²SCAN single point with density of states (7 atoms, 10×10×10 k-mesh, 18×18×18 k-mesh for the density of states): 16 s on 16 vCPUs (AMD EPYC)."]}}